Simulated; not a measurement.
{"property": "how strain changes a point defect's energies", "host": "α-quartz", "formula": "SiO2", "defect": "As on a site of Si paired with Hf on a site of Si", "symbol": "As_Si–Hf_Si", "method": "Plane-wave PAW DFT, in a supercell of 144 sites with one k-point away from Γ, Gaussian smearing of 0.01 eV and no symmetry, at 0 K and without vibrations, dispersion or spin–orbit coupling. Each charge starts from its own lowest site, structure and spin, which a search of many sites, rebonded shapes and random moves had found in r²SCAN and HSE06, without strain and with an older build. HSE06 relaxed the atoms to 0.005 eV/Å without strain, and to 0.01 at each strain of the series. DD-r²SCAN and r²SCAN each moved the atoms again, without strain. Each method has its own lattice and elastic constants, and its cutoff's middle is 510 eV in HSE06, 570 eV in DD-r²SCAN and 570 eV in r²SCAN. DD-r²SCAN is a dielectric-dependent global hybrid on r²SCAN, whose 41.7% of exact exchange is the inverse of r²SCAN's optical permittivity. G₀W₀ gives only the slope of the host's gap, on r²SCAN's orbitals and lattice and among 4×4×2 k-points, and warned that its gap or screening isn't converged. Each relaxed cell was searched for lower electronic states. A strained one starts from the unstrained structure and magnetic order, so another form may come lower under strain. Dipoles come from the stress less the perfect supercell's, averaged over the defect's own symmetry. Charged formation energies have Kumagai and Oba's correction, with r²SCAN's static permittivity and its slope in the strain. Their dipoles take the band edge's own slope, in place of the program's estimated offset.", "known_error": "Against measurements, and as a share of their mean size, HSE06 missed the volumes of 12 dopants in Si, Ge, GaAs and diamond by 20% on average, the pressure shifts of 16 levels in Si, Ge, GaAs and InP by 19%, and the traceless dipoles of 6 defects in Si and diamond by 26%, with every clear sign right. Most of those levels' shifts are largely the band's own. No other host was checked, and so no oxide or nitride.", "definitions": "Strain and stress are positive in tension. The conventional cell's a lies along x and its b in the plane of x and y, and tensors are listed as xx, yy, zz, yz, xz and xy. The elastic dipole is minus the formation energy's slope in the strain, with the atoms' chemical potentials fixed. The relaxation volume is that energy's slope in the pressure, where 1 Å³ is 6.24 meV/GPa. It's the crystal's change of volume at a fixed number of sites. An atom's listed neighbours are only its nearest, and may leave out bonds that are over about a tenth longer. A charged defect's values depend on where its electrons go, and have the Fermi level tied to the valence band's top unless they name the conduction band. Where a strain splits either edge, dipoles and slopes take its mean, while the series takes the highest valence state and the lowest conduction one. Under biaxial strain the crystal is a film on the named plane with a free face, and under uniaxial stress a bar along the named direction with free sides, both by linear elasticity. Slopes are for the printed orientation under each equivalent plane or direction. The series takes at each sign the one that lowers the energy most, as if the defect could turn. The values hold only for the printed form and its copies under the host's symmetry. Any form on an unlike site or along an unlike bond wasn't strained, though it can lie close in energy and have slopes of the other sign.", "notes": ["In this host relaxation volumes, and the slopes that follow from them, can depend on the supercell's size. In r²SCAN a larger supercell changed 5 of 14 tested states' relaxation volumes in this host by 12 to 26%.", "A charged state's volume from the pressure series' energies is rough in this host. A level that involves a strongly relaxed state can depend on the cell. ", "By the search it can also take the charge -1, at which it wasn't strained."], "host_crystal": {"space_group": "P3_221", "a_b_c_Å": {"HSE06": [4.982, 4.982, 5.467], "DD-r²SCAN": [4.904, 4.904, 5.392], "r²SCAN": [4.919, 4.919, 5.416]}, "volume_per_atom_Å3": {"HSE06": 13.06, "DD-r²SCAN": 12.48, "r²SCAN": 12.61}, "bulk_modulus_GPa": {"HSE06": 32, "DD-r²SCAN": 36, "r²SCAN": 38}, "elastic_constants_in_HSE06_GPa": {"C11": 87, "C12": -3, "C13": 7, "C14": 20, "C24": -20, "C33": 94, "C44": 55, "C56": 20, "C66": 45}, "band_gap_eV": {"HSE06": 7.7, "DD-r²SCAN": 10.63, "r²SCAN": 6.61}, "gap_under_pressure_meV_per_GPa": {"HSE06": 105.0, "DD-r²SCAN": 129.0, "r²SCAN": 93.1, "G₀W₀": 77.2}, "dipole_to_add_per_unit_charge_for_the_conduction_band_in_HSE06_eV": [3.5, 3.5, 3.0, 0.0, 0.0, 0.0]}, "states": [{"charge": 1, "net_spin_μB": 0, "structure_in_HSE06": {"point_group_within_0.1_Å": "1", "in_words": "One Hf has 4 O at 1.90 to 1.99 Å, and lies 0.19 Å from a site of Si, which in the perfect crystal has 4 neighbours at a mean 1.61 Å. One As has 4 O at 1.65 to 1.67 Å, and lies 0.32 Å from a site of Si, which in the perfect crystal has 4 neighbours at a mean 1.61 Å. The host's other largest moves are O by 0.48 Å, O by 0.45 Å, O by 0.42 Å and O by 0.41 Å.", "nearest_atoms_Å": ["Hf 0.47 -1.30 -0.99", "As -0.53 1.26 0.99", "O -1.00 2.72 0.32", "O -0.68 0.11 -0.18", "O -1.43 0.78 2.30", "O 1.06 1.41 1.50", "O -0.63 -2.65 -1.75", "O 1.58 -0.52 -2.32", "O 1.61 -2.02 0.35"]}, "Bader_charges_and_volumes_in_HSE06": "Hf +2.74 e and 12.4 Å³; As +3.06 e and 7.0 Å³; the perfect host's O -1.68 e and 18.2 Å³; the perfect host's Si +3.35 e and 2.7 Å³", "elastic_dipole_eV": {"HSE06": [-2.5, 8.6, 3.9, 1.3, -0.3, -0.6], "DD-r²SCAN": [-2.2, 9.3, 4.8, 1.3, -0.2, -0.5], "r²SCAN": [-1.7, 8.9, 5.2, 1.2, -0.3, -0.6]}, "relaxation_volume_Å3": {"HSE06": 16.6, "DD-r²SCAN": 17.3, "r²SCAN": 16.9}, "relaxation_volume_with_the_Fermi_level_at_the_conduction_band_Å3": {"HSE06": 33.4, "DD-r²SCAN": 37.9, "r²SCAN": 31.8}, "slopes_of_the_formation_energy": {"meV_per_%_of_biaxial_strain": {"(0 0 1)": {"HSE06": -55, "DD-r²SCAN": -63, "r²SCAN": -60}}, "meV_per_%_of_strain_under_uniaxial_stress": {"[1 0 0]": {"HSE06": 36, "DD-r²SCAN": 45, "r²SCAN": 42}, "[1 1 0]": {"HSE06": -54, "DD-r²SCAN": -58, "r²SCAN": -53}, "[0 1 0]": {"HSE06": -62, "DD-r²SCAN": -67, "r²SCAN": -63}}}}], "agreement_of_the_methods": "Each of the defect's volumes and slopes has 3 methods. Of the 6 that aren't close to zero, they agree on every sign, and their range is a median 10% of the largest size.", "series_in_HSE06": {"hydrostatic_pressure": {"volume_change_%": [-1.5, 0.0, 1.5], "pressure_GPa": [0.52, 0.0, -0.45], "band_gap_eV": [7.754, 7.702, 7.649], "charge_+1": {"change_in_formation_energy_meV": [53, 0, -44], "the_same_at_the_conduction_band_meV": [105, 0, -97], "mean_distance_from_Hf_to_its_4_nearest_O_Å": [1.924, 1.924, 1.925], "mean_distance_from_As_to_its_4_nearest_O_Å": [1.664, 1.664, 1.664]}}, "biaxial_strain_on_(0 0 1)": {"strain_%": [-2.0, -1.0, 0.0, 1.0, 2.0], "stress_GPa": [-1.82, -0.88, 0.0, 0.78, 1.53], "volume_change_per_unit_strain": 1.85, "band_gap_eV": [7.834, 7.768, 7.702, 7.633, 7.55], "rise_of_the_valence_top_beyond_its_mean_slope_meV": [-1, -1, 0, 4, 21], "charge_+1": {"change_in_formation_energy_meV": [118, 58, 0, -49, -77], "the_same_at_the_conduction_band_meV": [250, 123, 0, -119, -229], "mean_distance_from_Hf_to_its_4_nearest_O_Å": [1.923, 1.924, 1.924, 1.925, 1.925], "mean_distance_from_As_to_its_4_nearest_O_Å": [1.663, 1.664, 1.664, 1.664, 1.664]}}, "uniaxial_stress_along_[1 0 0]_unless_another_is_named": {"strain_%": [-1.0, 0.0, 1.0], "stress_GPa": [-0.8, 0.0, 0.8], "volume_change_per_unit_strain": 0.89, "band_gap_eV": [7.733, 7.702, 7.657], "rise_of_the_valence_top_beyond_its_mean_slope_meV": [0, 0, 13], "charge_+1": {"direction": ["[1 0 0]", null, "[0 1 0]"], "change_in_formation_energy_meV": [-37, 0, -50], "the_same_at_the_conduction_band_meV": [-6, 0, -96], "mean_distance_from_Hf_to_its_4_nearest_O_Å": [1.925, 1.924, 1.925], "mean_distance_from_As_to_its_4_nearest_O_Å": [1.664, 1.664, 1.664]}}}, "run_times": ["HSE06 relaxation and search for lower states of the perfect supercell, in the DFT code (144 atoms): 24 s on one H200.", "HSE06 relaxation and search for lower states, in the DFT code (144 atoms): 35 s on one H100.", "HSE06 relaxations and searches for lower states under strain of the perfect supercell, in the DFT code (144 atoms): 37 s on one H100.", "HSE06 relaxations and searches for lower states under strain of the perfect supercell, in the DFT code, 3 runs (144 atoms): 38 to 68 s each on one H200.", "HSE06 relaxations and searches for lower states under strain, in the DFT code (144 atoms): 146 s on one H100.", "DD-r²SCAN relaxation and search for lower states of the perfect supercell, in the DFT code (144 atoms): 47 s on one H200.", "DD-r²SCAN relaxation and search for lower states, in the DFT code (144 atoms): 59 s on one H100.", "r²SCAN relaxation and search for lower states of the perfect supercell, in the DFT code (144 atoms): 97 s on 8 vCPUs (AMD EPYC).", "r²SCAN relaxation and search for lower states, in the DFT code (144 atoms): 196 s on 8 vCPUs (AMD EPYC 9755)."]}